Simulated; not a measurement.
{"title": "Ordered monolayers of R–COOH (R = butyl) on bare tetragonal SrTiO₃(001), SrO-ended", "method": "Plane-wave PAW DFT in VASP 6.6.1, at 0 K with no vibrations. rev-vdW-DF2 relaxed the structures, and r²SCAN+rVV10, optB88-vdW and BEEF-vdW are single points on those. The three vdW-DFs use VASP's recommended PAW datasets at 500 eV, and r²SCAN+rVV10 harder ones at 600 eV. The single points have real-space projectors, a dipole correction and on a metal a finer mesh of k-points than the relaxations. Smearing is Gaussian, of 0.15 eV on a metal and otherwise 0.03, and energies are extrapolated to none. At each density, rigid molecules with extended chains were packed from random starts, the learned potential PET-MAD-S with D3 relaxed and varied the best of those, and DFT relaxed the lowest few. The free molecule is the lowest of up to four conformers, with its chain extended. A second search on the potential began from the lowest arrangements of the heads and their protons that it had found with ethyl tails. Where a layer seemed to lie too high it had a further start, which was built from a like layer with another tail or on a like face, or came from a longer search on the potential.", "known_errors": "This kind of calculation missed our marks against measured monolayers, each of which was compared at its measured density, or else at the one with the lowest energy per molecule. For 33 layers the change of work function was off by 0.5 to 0.6 eV (69 to 87%, by the functional), mostly too negative, which is about as poor as guessing one value. Only 8 of those were measured from a clean face, and there rev-vdW-DF2 was off by 0.4 eV (56%). The tilts of 22 were off by 23° (109%), mostly too large. The thicknesses of 13 were off by 18%, and the densities of 18 by 19%, both mostly too small. The energies are unchecked. A second, harder search of 55 random layers found a packing over 0.1 eV lower for 3 of them, by up to 0.3 eV (16%). It moved their changes of work function, which depend strongly on the packing, by about 0.14 eV (12%) on average, and by up to 1.6 eV. Finer k-points moved 16 layers' energies by at most 0.02 eV (0.3% on average). The layer is a perfect crystal with at most three molecules in its cell, on a flat face. So small a cell can space the heads unevenly, which overstates a layer's crowding. A real layer has disordered chains, domains and pinholes, and may rebuild the face, as thiolates do on Cu, Ag and Au by binding adatoms. The search started from the stated form of the head, with acidic protons free to move, so another form may be lower. No barrier to forming the layer, or to its falling apart, was calculated. The energies leave out the entropy that a gas loses on binding, and any solvent, so they don't by themselves say which density forms. ", "face": {"name": "bare tetragonal SrTiO₃(001), SrO-ended", "made": "The slab was cut from the bulk crystal, with 5 planes, of which the lowest 2 are held. Its back is bare and relaxed. It keeps the lattice constants of r²SCAN+rVV10, and was relaxed again in each layer's own cell.", "caveat": "This slab is the plain cut of the crystal's low-temperature form, and leaves out any reconstruction of the real face.", "known_error": "This slab is thin: with four more planes, one layer's change of work function grew by 0.29 eV (12%), and the energy moved by at most 0.05 eV (4%). "}, "molecule": {"formula": "C₅H₁₀O₂", "smiles": "OC(=O)CCCC", "R": "butyl"}, "equation": "R–COOH → RCOO* + H*", "notation": "* marks what is on the face, and a negative energy is downhill from the clean face and the gas. The H* is on one of the face's anions. A tilt is from the face's normal, and the thickness runs from the clean face's highest atom to each molecule's highest, both other than H, and is averaged over the cell's molecules. The change of work function is that of the vacuum level over the face, against that under the slab. It leaves out band bending.", "layers": [{"molecules_per_nm²": 4.95, "area_per_molecule_Å²": 20.2, "molecules_in_the_cell": 3, "k_points": "3×2", "energy_of_the_equation_per_molecule_eV": {"rev-vdW-DF2": -2.21, "r²SCAN+rVV10": -2.41, "optB88-vdW": -2.5, "BEEF-vdW": -2.0}, "energy_per_area_in_rev-vdW-DF2_eV_per_nm²": -11.0, "change_of_work_function_eV": {"rev-vdW-DF2": 1.75, "r²SCAN+rVV10": 1.92, "optB88-vdW": 1.79, "BEEF-vdW": 1.91}, "tilt_of_each_tail_degrees": [40, 15, 20], "thickness_Å": 7.2, "gauche_bonds_within_the_cell's_tails": 0, "each_molecule's_bonds_to_the_face_Å": ["O–Sr 2.57, O–Sr 2.69, O–Sr 2.71, O–Sr 2.82", "O–Sr 2.62, O–Sr 2.66, O–Sr 2.66, O–Sr 2.74", "O–Sr 2.61, O–Sr 2.61, O–Sr 2.80"], "packings_relaxed_with_the_potential": 480, "DFT's_other_packings_above_it_eV_per_molecule": [0.01, 0.01, 0.01, 0.02]}, {"molecules_per_nm²": 3.3, "area_per_molecule_Å²": 30.3, "molecules_in_the_cell": 1, "k_points": "3×3", "energy_of_the_equation_per_molecule_eV": {"rev-vdW-DF2": -2.48, "r²SCAN+rVV10": -2.72, "optB88-vdW": -2.78, "BEEF-vdW": -2.26}, "energy_per_area_in_rev-vdW-DF2_eV_per_nm²": -8.2, "change_of_work_function_eV": {"rev-vdW-DF2": 1.51, "r²SCAN+rVV10": 1.66, "optB88-vdW": 1.54, "BEEF-vdW": 1.61}, "tilt_of_each_tail_degrees": [64], "thickness_Å": 4.8, "gauche_bonds_within_the_cell's_tails": 0, "each_molecule's_bonds_to_the_face_Å": ["O–Sr 2.62, O–Sr 2.65, O–Sr 2.69, O–Sr 2.78"], "packings_relaxed_with_the_potential": 187, "DFT's_other_packings_above_it_eV_per_molecule": [0.03, 0.16]}], "between_the_densities": {"molecules_per_nm²_with_the_lowest_energy_per_molecule": {"rev-vdW-DF2": 3.3, "r²SCAN+rVV10": 3.3, "optB88-vdW": 3.3, "BEEF-vdW": 3.3}, "one_density_is_within_0.05_eV_of_the_lowest_in_every_method": true, "energy_of_each_added_molecule_eV": {"from 3.30 to 4.95 per nm²": {"rev-vdW-DF2": -1.7, "r²SCAN+rVV10": -1.8, "optB88-vdW": -1.9, "BEEF-vdW": -1.5}}, "note": "An added molecule's energy is a small difference between two layers, which magnifies their errors several times."}, "structure_of_one_layer": {"molecules_per_nm²": 4.95, "cell_Å": [[5.502, 0.0, 0.0], [0.0, 11.005, 0.0], [0.0, 0.0, 36.0]], "atoms_Å": ["Sr 2.75 0.00 1.19 held", "Sr 5.50 2.75 1.19 held", "O 5.50 0.00 1.00 held", "O 2.75 2.75 1.00 held", "Ti 2.75 2.75 2.92 held", "Ti 5.50 0.00 2.92 held", "O 1.31 1.44 2.95 held", "O 4.19 4.06 2.96 held", "O 4.06 1.31 2.96 held", "O 1.44 4.19 2.95 held", "Sr 5.51 2.80 5.01", "Sr 2.78 -0.01 5.00", "O 2.66 2.67 4.99", "O 0.10 0.07 5.00", "Ti 5.52 -0.01 6.92", "Ti 2.75 2.79 6.87", "O 4.18 4.01 6.82", "O 1.26 1.48 7.21", "O 1.44 4.21 6.97", "O 4.02 1.27 6.99", "Sr 2.83 0.26 9.07", "Sr 5.50 2.99 8.90", "O 5.28 -0.37 8.94", "O 2.96 2.94 9.00", "Sr 2.75 5.50 1.19 held", "Sr 5.50 8.26 1.19 held", "O 5.50 5.50 1.00 held", "O 2.75 8.25 1.00 held", "Ti 2.75 8.26 2.92 held", "Ti 5.50 5.50 2.92 held", "O 1.31 6.94 2.95 held", "O 4.19 9.57 2.96 held", "O 4.06 6.82 2.96 held", "O 1.44 9.69 2.95 held", "Sr 5.51 8.20 4.97", "Sr 2.71 5.51 4.96", "O 2.65 8.30 4.93", "O 0.06 5.49 4.90", "Ti 5.46 5.62 6.97", "Ti 2.79 8.32 6.87", "O 4.28 9.52 6.77", "O 1.25 7.02 6.99", "O 1.59 9.79 7.05", "O 3.97 6.77 6.70", "Sr 2.70 5.55 8.85", "Sr 5.59 8.17 9.37", "O 5.23 5.55 8.79", "O 3.08 8.03 8.85", "O 4.44 1.60 10.95", "C 5.61 1.45 11.44", "O 6.64 1.30 10.69", "C 5.75 1.42 12.95", "C 7.14 1.66 13.52", "C 7.11 1.56 15.05", "C 8.48 1.69 15.71", "H 5.38 0.42 13.25", "H 5.02 2.14 13.36", "H 7.85 0.92 13.10", "H 7.51 2.65 13.20", "H 6.42 2.33 15.45", "H 6.65 0.59 15.33", "H 8.41 1.59 16.81", "H 9.17 0.92 15.34", "H 8.93 2.67 15.49", "O -4.19 4.28 10.83", "C -4.69 5.40 11.20", "O -4.13 6.52 10.94", "C -5.98 5.39 12.01", "C -5.68 5.38 13.51", "C -6.96 5.29 14.35", "C -6.69 5.28 15.85", "H -6.56 4.49 11.75", "H -6.57 6.29 11.77", "H -5.03 4.52 13.76", "H -5.13 6.29 13.78", "H -7.62 6.14 14.09", "H -7.52 4.38 14.05", "H -7.62 5.22 16.44", "H -6.06 4.42 16.13", "H -6.15 6.19 16.15", "O 2.12 9.45 10.80", "C 2.97 9.09 11.71", "O 4.18 8.82 11.46", "C 2.44 8.94 13.13", "C 3.51 9.05 14.21", "C 2.97 8.84 15.63", "C 4.04 9.06 16.70", "H 1.96 7.94 13.15", "H 1.62 9.66 13.28", "H 4.32 8.33 14.00", "H 3.98 10.05 14.15", "H 2.12 9.53 15.80", "H 2.55 7.82 15.71", "H 3.65 8.87 17.71", "H 4.90 8.39 16.54", "H 4.42 10.09 16.67", "H 5.69 0.19 9.65", "H 2.62 2.90 9.91", "H 2.75 8.58 9.62"]}, "run_times": ["rev-vdW-DF2 relaxation of a molecule in VASP, with the learned potential PET-MAD-S choosing the steps, 2 runs (17 atoms): 191 to 204 s each on 32 vCPUs (AMD EPYC).", "single points of a molecule in VASP, in rev-vdW-DF2, optB88-vdW, BEEF-vdW (17 atoms): 233 s on 32 vCPUs (AMD EPYC).", "single points of a molecule in VASP, in r²SCAN+rVV10 (17 atoms): 247 s on 32 vCPUs (Intel Xeon).", "search over packings with the learned potential PET-MAD-S and D3, 6 runs (81 to 99 atoms): 813 to 1,699 s each on 32 vCPUs (AMD EPYC, Intel Xeon).", "rev-vdW-DF2 relaxation in VASP, with the learned potential PET-MAD-S choosing the steps, 5 runs (99 atoms): 483 to 942 s each on 32 vCPUs (AMD EPYC, Intel Xeon).", "rev-vdW-DF2 relaxation in VASP, with the learned potential PET-MAD-S choosing the steps, 7 runs (24 to 48 atoms): 289 to 1,445 s each on 16 vCPUs (AMD EPYC, Intel Xeon).", "single points in VASP, in rev-vdW-DF2, optB88-vdW, BEEF-vdW (99 atoms): 728 s on 32 vCPUs (AMD EPYC).", "single points in VASP, in r²SCAN+rVV10, 4 runs (24 to 99 atoms): 366 to 1,193 s each on 32 vCPUs (AMD EPYC, Intel Xeon).", "single points in VASP, in rev-vdW-DF2, with spin (99 atoms): 725 s on 32 vCPUs (AMD EPYC).", "single points in VASP, in rev-vdW-DF2, optB88-vdW, BEEF-vdW, 3 runs (24 to 48 atoms): 503 to 1,361 s each on 16 vCPUs (AMD EPYC).", "search over packings with the learned potential PET-MAD-S and D3, 6 runs (35 to 41 atoms): 241 to 395 s each on 16 vCPUs (AMD EPYC, Intel Xeon).", "single points in VASP, in rev-vdW-DF2, with spin (41 atoms): 278 s on 16 vCPUs (AMD EPYC)."]}